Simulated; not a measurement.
{"formula": "Ti4PdSi", "space_group": "P4/mcc", "property": "plasma frequency and Fermi velocity", "method": {"name": "r²SCAN", "program": "The DFT code and BoltzTraP2 26.3.1", "known_error": "In our tests on 28 metals, its plasma frequencies missed the measured ones by 13% in the median and were mostly too high, most of all in the magnets Fe and FeSn, at 1.7 and 2.6 times the measured."}, "notes": ["BoltzTraP2 interpolated the bands from 1216 irreducible k-points. The sums over the Fermi surface are at 300 K, without spin–orbit coupling. The plasma frequency is Drude's, unscreened. All electrons are taken to have one mean free path λ, which isn't calculated. Correlations that make electrons heavier are left out.", "These are the figures of the magnetic order that is given, and can change much with that order.", "The remaining notes are on the crystal's structure and ground state.", "r²SCAN can give a metal moments that are too large, or that the real one lacks, and can choose the wrong order."], "values": {"plasma_frequency_eV": 1.89, "rms_fermi_velocity_1e5_m_per_s": 1.91, "resistivity_times_mean_free_path_1e-16_ohm_m2": 28.7, "lowest_plasma_frequency_eV": 1.73, "highest_plasma_frequency_eV": 2.17, "resistivity_times_mean_free_path_along_best_axis_1e-16_ohm_m2": 23.2, "resistivity_times_mean_free_path_along_worst_axis_1e-16_ohm_m2": 32.6}, "structure": {"cell": {"a": 6.193, "c": 5.09}, "sites": [["Ti", "8m", 0.1613, 0.3499, 0], ["Pd", "2a", 0, 0, 0.25], ["Si", "2c", 0.5, 0.5, 0.25]], "relaxed_in": "r²SCAN", "starting_structure": "a guess, made by putting other elements into a known structure and scaling its cell"}, "ground_state": {"method": "r²SCAN", "program": "dft", "energy_above_hull_meV_per_atom": 90, "magnetic_order": "antiferromagnetic"}, "notes_on_the_results": {"notes": ["The plasma frequency is 1.73 eV in the ab plane and 2.17 along c, with a root mean square of 1.89. On their own k-mesh, these sums have 0.61 states per eV and atom at the Fermi level.", "The resistivity times λ is 32.6 × 10⁻¹⁶ Ω m² in the ab plane and 23.2 along c, with a harmonic mean of 28.7."]}, "run_times": {"this_property": ["r²SCAN single point with band energies, 8 runs (12 atoms, 432 k-points, spin-polarised): from 24 s (bands at 75 k-points) to 56 s (bands at 608 k-points) on 16 vCPUs, summing to 5.2 min.", "BoltzTraP2, band interpolation and Boltzmann transport, 4 runs (12 atoms): from 7 s (16 bands, 75 irreducible k-points) to 19 s (18 bands, 1,216 irreducible k-points) on 4 vCPUs (AMD EPYC), summing to 45 s.", "Together these used 85 vCPU-minutes."]}}